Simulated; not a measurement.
{"material": "R3m InSe(0001) on C2/m As₂Te₃(100)", "family": "junctions of semiconductors and insulators", "design": {"substrate": "As2Te3", "film": "InSe R3m", "fit": 1}, "method": "One abrupt interface between two stoichiometric slabs in vacuum, at 0 K, with the film strained to the substrate. Indices are on the axes of each space group's standard setting. Each crystal was relaxed beforehand in r²SCAN+rVV10 in VASP. The learned potential PET-MAD ranked its faces and endings, and with D3 chose the arrangement, and but for magnetic metals and some other magnets set the film's thinning and inner displacements and each slab's far face, which DFT holds as they are. r²SCAN+rVV10 in our DFT code (PAW, 480 eV, dipole correction) relaxed up to 6 Å on each side of the interface, and the same atoms of each slab alone, for up to three pairs of endings. The values are those of the pair with the highest work of separation less the cost of its two cuts, which is the potential's less what the bare slabs gain in DFT. Band edges are those of the unstrained bulk crystals in HSE06, plus any spin–orbit shift from r²SCAN in VASP, lined up by the atoms' potentials in each slab's middle, and followed to the interface along any field there.", "check_against_measurements": {"summary": "The valence offsets were compared with published measurements on 103 pairs, whatever face was measured, and the conduction offsets on 40, many of them derived from measured gaps. They were 0.91 and 0.93 eV off (root mean square). Half of the valence offsets were within 0.38 eV, but 19 missed by over 1 eV, and the worst by 3.9 eV. Sorted afterwards, those with a face that is said to be made neutral by a partly filled plane, or with a warning of a field, did no better than predicting no change, and those with a gap of over 6 eV were about 1.2 eV off. The work and the dipole are unchecked. About a fifth of the library was added after this comparison: most of its magnets, ordered alloys and semimetals, every crystal of over 24 atoms, and those with Pr, Nd or a noble gas.", "properties": {"valence offset": {"bar": "missed, with a mean error in a change of 0.92 eV, against a bar of 0.35 and 1.76 for predicting no change", "least_change_taken_as_resolved": "0.95 eV"}, "conduction offset": {"bar": "missed, with a mean error in a change of 0.70 eV, against a bar of 0.35 and 1.42 for predicting no change", "least_change_taken_as_resolved": "0.95 eV"}}}, "known_limit": "Our DFT code often warns that a k-mesh, which is shifted off Γ, lacks the crystal's symmetry. For 107 bulk crystals with that warning, the HSE06 gaps were within 0.1 eV of VASP's. Its effect on the slabs is untested.", "warnings": ["Spin–orbit coupling may close or invert As₂Te₃'s gap, which these edges don't allow for, so they may be out by a few tenths of an eV.", "Nothing tests how far the two crystals would react in time, or whether this interface could be grown. Other faces, endings or oxygen contents can give very different values."], "substrate": {"formula": "As2Te3", "space_group": "C2/m", "lattice_lengths_A": [14.653, 4.022, 10.022], "face": "(100)", "cells_in_the_ending": 1, "outer_planes_before_relaxing": "Te, AsTe at 1.3 Å, AsTe at 2.6 Å", "on_the_relaxed_bare_face": "each element's outermost atom lies at a depth of 0.0 Å for Te and 1.2 Å for As", "hse06_gap_eV": 0.67, "r2scan_rvv10_gap_without_spin_orbit_coupling_eV": 0.57, "spin_orbit_coupling_included": true, "bare_ionisation_energy_eV": 4.88, "bare_electron_affinity_eV": 4.22}, "film": {"formula": "InSe", "space_group": "R3m", "lattice_lengths_A": [4.022, 4.022, 25.297], "face": "(0001)", "cells_in_the_ending": 1, "outer_planes_before_relaxing": "Se, In at 1.3 Å", "on_the_relaxed_bare_face": "each element's outermost atom lies at a depth of 0.0 Å for Se and 1.3 Å for In", "note": "The lattice lengths are the unstrained crystal's, and the bare levels the strained film's.", "hse06_gap_eV": 1.12, "r2scan_rvv10_gap_without_spin_orbit_coupling_eV": 0.8, "spin_orbit_coupling_included": true, "bare_ionisation_energy_eV": 5.64, "bare_electron_affinity_eV": 4.52}, "fit": "6 cells of InSe(0001) on 2 of As₂Te₃(100), with [1-210] along [010], in 80.6 Å² and 152 atoms; the film is strained by +0.0% and −4.1% in the plane and +1.5% along its normal", "values": {"valence_offset_eV": -0.71, "conduction_offset_eV": -0.25, "work_of_separation_J_per_m2": 0.18, "shortest_distance_across_A": 3.53, "interface_dipole_eV": 0.05, "alignment": "staggered (type II), with the lower conduction edge in InSe and the higher valence edge in As₂Te₃"}, "standard_errors": {}, "definitions": {"valence_offset_eV": "The film's valence edge less the substrate's.", "conduction_offset_eV": "The film's conduction edge less the substrate's.", "work_of_separation_J_per_m2": "The energy to part the interface into two relaxed slabs, with the film still strained.", "shortest_distance_across_A": "The shortest distance between an atom of the substrate and one of the film.", "interface_dipole_eV": "How far joining raises the film's levels against the substrate's, from where a common vacuum level puts them."}, "search": ["the learned potential PET-MAD, with D3's dispersion, relaxed 32 placings, and has a work of separation of 0.19 J/m² for this one", "As₂Te₃ ends, before relaxing and in one cell of its face, in Te, AsTe at 1.3 Å, AsTe at 2.6 Å", "InSe ends, before relaxing and in one cell of its face, in Se, In at 1.3 Å"], "other_endings": [], "bonding": "shortest distance across 3.53 Å (Se–Te, the film's atom first); contacts within 1.17 times their covalent radii and 0.7 Å of both atoms' shortest: none", "structure": {"cell_A": [[4.022, 0.0, 0.0], [0.0, 20.045, 0.0], [0.0, 0.0, 67.2]], "symbols": "Te As Te As Te Te As Te As Te Te As Te As Te Te As Te As Te Te As Te As Te Te As Te As Te Te As Te As Te Te As Te As Te Te As Te As Te Te As Te As Te Te As Te As Te Te As Te As Te Te As Te As Te Te As Te As Te Te As Te As Te Te As Te As Te Se In In Se Se In In Se Se In In Se Se In In Se Se In In Se Se In In Se Se In In Se Se In In Se Se In In Se Se In In Se Se In In Se Se In In Se Se In In Se Se In In Se Se In In Se Se In In Se Se In In Se Se In In Se", "substrate_atoms": 80, "positions_from_the_learned_potential_A": [[2.01, 5.13, 6.72], [4.02, 6.5, 7.92], [4.01, 1.83, 8.14], [2.0, 3.48, 9.26], [2.0, 8.78, 9.57], [4.02, 5.36, 10.29], [4.01, 0.61, 10.6], [2.0, 2.27, 11.72], [2.01, 7.55, 11.89], [0.0, 8.96, 13.1], [4.02, 4.61, 14.09], [2.01, 6.02, 15.3], [2.01, 1.3, 15.47], [4.02, 2.95, 16.58], [4.02, 8.18, 16.85], [2.01, 4.8, 17.64], [2.01, 0.01, 17.91], [4.02, 1.66, 19.02], [4.02, 6.96, 19.2], [2.01, 8.37, 20.4], [2.01, 4.02, 21.39], [0.0, 5.43, 22.6], [4.02, 0.71, 22.78], [2.01, 2.36, 23.89], [2.01, 7.59, 24.16], [4.02, 4.21, 24.94], [0.0, 9.44, 25.21], [2.01, 1.07, 26.32], [2.01, 6.37, 26.5], [0.0, 7.78, 27.71], [4.02, 3.43, 28.7], [2.01, 4.83, 29.9], [2.02, 0.15, 30.02], [0.01, 1.76, 31.18], [0.0, 7.0, 31.43], [2.02, 3.6, 32.22], [2.01, 8.84, 32.52], [0.01, 0.56, 33.66], [0.0, 5.74, 33.74], [2.01, 7.11, 34.96], [2.01, 15.15, 6.72], [4.02, 16.53, 7.92], [4.01, 11.85, 8.14], [2.0, 13.51, 9.26], [2.0, 18.8, 9.57], [4.02, 15.39, 10.29], [4.01, 10.63, 10.6], [2.0, 12.29, 11.72], [2.01, 17.58, 11.89], [0.0, 18.98, 13.1], [4.02, 14.64, 14.09], [2.01, 16.04, 15.3], [2.01, 11.32, 15.47], [4.02, 12.97, 16.58], [4.02, 18.2, 16.85], [2.01, 14.82, 17.64], [2.01, 10.03, 17.91], [4.02, 11.68, 19.02], [4.02, 16.98, 19.2], [2.01, 18.39, 20.4], [2.01, 14.05, 21.39], [0.0, 15.45, 22.6], [4.02, 10.73, 22.78], [2.01, 12.38, 23.89], [2.01, 17.61, 24.16], [4.02, 14.23, 24.94], [0.0, 19.46, 25.21], [2.01, 11.09, 26.32], [2.01, 16.39, 26.5], [0.0, 17.8, 27.71], [4.02, 13.45, 28.7], [2.01, 14.81, 29.93], [2.01, 10.14, 30.08], [0.0, 11.76, 31.25], [0.01, 17.09, 31.49], [2.02, 13.62, 32.28], [2.01, 18.97, 32.52], [0.0, 10.48, 33.68], [0.01, 16.0, 33.87], [2.02, 17.44, 34.98], [2.07, 4.33, 60.48], [0.05, 3.25, 59.16], [0.05, 3.25, 56.37], [0.05, 0.99, 55.06], [0.05, 3.23, 51.91], [2.06, 2.15, 50.6], [2.06, 2.14, 47.82], [0.05, 3.22, 46.5], [2.06, 2.11, 43.36], [0.05, 1.04, 42.04], [2.06, 4.38, 39.25], [2.06, 2.12, 37.91], [0.05, 7.67, 60.48], [2.07, 6.59, 59.16], [2.06, 6.59, 56.37], [2.06, 4.33, 55.06], [2.06, 6.57, 51.91], [0.05, 5.49, 50.6], [0.05, 5.48, 47.82], [2.06, 6.56, 46.5], [0.05, 5.45, 43.36], [2.06, 4.38, 42.04], [0.05, 7.72, 39.27], [0.05, 5.46, 37.92], [2.07, 11.01, 60.48], [0.05, 9.93, 59.16], [0.05, 9.93, 56.37], [0.05, 7.67, 55.06], [0.05, 9.91, 51.91], [2.06, 8.83, 50.6], [2.06, 8.82, 47.82], [0.05, 9.9, 46.5], [2.06, 8.8, 43.36], [0.05, 7.72, 42.05], [2.06, 11.1, 39.28], [2.07, 8.83, 37.98], [0.05, 14.35, 60.48], [2.07, 13.28, 59.16], [2.06, 13.28, 56.37], [2.06, 11.01, 55.06], [2.06, 13.25, 51.91], [0.05, 12.17, 50.6], [0.05, 12.16, 47.82], [2.06, 13.24, 46.5], [0.05, 12.14, 43.36], [2.06, 11.06, 42.05], [0.05, 14.37, 39.29], [0.05, 12.14, 37.92], [2.07, 17.69, 60.48], [0.05, 16.62, 59.16], [0.05, 16.62, 56.37], [0.05, 14.35, 55.06], [0.05, 16.59, 51.91], [2.06, 15.51, 50.6], [2.06, 15.5, 47.82], [0.05, 16.58, 46.5], [2.06, 15.48, 43.36], [0.05, 14.4, 42.06], [2.06, 17.74, 39.26], [2.06, 15.45, 37.98], [0.05, 0.99, 60.48], [2.07, 19.96, 59.16], [2.06, 19.96, 56.37], [2.06, 17.69, 55.06], [2.06, 19.93, 51.91], [0.05, 18.85, 50.6], [0.05, 18.84, 47.82], [2.06, 19.92, 46.5], [0.05, 18.82, 43.36], [2.06, 17.74, 42.05], [0.05, 1.05, 39.24], [0.05, 18.82, 37.94]], "relaxed_positions_A": [[2.01, 5.13, 6.72], [4.02, 6.5, 7.92], [4.01, 1.83, 8.14], [2.0, 3.48, 9.26], [2.0, 8.78, 9.57], [4.02, 5.36, 10.29], [4.01, 0.61, 10.6], [2.0, 2.27, 11.72], [2.01, 7.55, 11.89], [0.0, 8.96, 13.1], [4.02, 4.61, 14.09], [2.01, 6.02, 15.3], [2.01, 1.3, 15.47], [4.02, 2.95, 16.58], [4.02, 8.18, 16.85], [2.01, 4.8, 17.64], [2.01, 0.01, 17.91], [4.02, 1.66, 19.02], [4.02, 6.96, 19.2], [2.01, 8.37, 20.4], [2.01, 4.02, 21.39], [0.0, 5.43, 22.6], [4.02, 0.71, 22.78], [2.01, 2.36, 23.89], [2.01, 7.59, 24.16], [4.02, 4.21, 24.94], [0.0, 9.44, 25.21], [2.01, 1.07, 26.32], [2.01, 6.37, 26.5], [0.0, 7.78, 27.71], [4.02, 3.43, 28.7], [2.01, 4.84, 29.9], [2.01, 0.16, 30.02], [0.0, 1.78, 31.15], [0.0, 7.02, 31.4], [2.01, 3.6, 32.22], [2.01, 8.84, 32.51], [0.0, 0.53, 33.64], [0.0, 5.74, 33.69], [2.01, 7.1, 34.92], [2.01, 15.15, 6.72], [4.02, 16.53, 7.92], [4.01, 11.85, 8.14], [2.0, 13.51, 9.26], [2.0, 18.8, 9.57], [4.02, 15.39, 10.29], [4.01, 10.63, 10.6], [2.0, 12.29, 11.72], [2.01, 17.58, 11.89], [0.0, 18.98, 13.1], [4.02, 14.64, 14.09], [2.01, 16.04, 15.3], [2.01, 11.32, 15.47], [4.02, 12.97, 16.58], [4.02, 18.2, 16.85], [2.01, 14.82, 17.64], [2.01, 10.03, 17.91], [4.02, 11.68, 19.02], [4.02, 16.98, 19.2], [2.01, 18.39, 20.4], [2.01, 14.05, 21.39], [0.0, 15.45, 22.6], [4.02, 10.73, 22.78], [2.01, 12.38, 23.89], [2.01, 17.61, 24.16], [4.02, 14.23, 24.94], [0.0, 19.46, 25.21], [2.01, 11.09, 26.32], [2.01, 16.39, 26.5], [0.0, 17.8, 27.71], [4.02, 13.45, 28.7], [2.01, 14.83, 29.93], [2.01, 10.15, 30.09], [0.0, 11.78, 31.23], [0.0, 17.09, 31.47], [2.01, 13.63, 32.27], [2.02, 18.96, 32.49], [0.0, 10.48, 33.65], [0.01, 15.98, 33.84], [2.02, 17.45, 34.95], [2.07, 4.33, 60.48], [0.06, 3.25, 59.17], [0.05, 3.25, 56.38], [0.05, 0.99, 55.07], [0.05, 3.23, 51.92], [2.06, 2.15, 50.61], [2.06, 2.14, 47.82], [0.05, 3.22, 46.51], [2.06, 2.11, 43.36], [0.05, 1.04, 42.04], [2.06, 4.38, 39.26], [2.06, 2.12, 37.92], [0.06, 7.67, 60.48], [2.07, 6.59, 59.17], [2.06, 6.59, 56.38], [2.06, 4.33, 55.07], [2.06, 6.57, 51.92], [0.05, 5.49, 50.61], [0.05, 5.48, 47.82], [2.06, 6.56, 46.51], [0.05, 5.45, 43.36], [2.06, 4.38, 42.04], [0.05, 7.72, 39.27], [0.05, 5.46, 37.94], [2.07, 11.01, 60.48], [0.06, 9.94, 59.17], [0.05, 9.94, 56.38], [0.05, 7.67, 55.07], [0.05, 9.91, 51.92], [2.06, 8.83, 50.61], [2.06, 8.82, 47.82], [0.05, 9.9, 46.51], [2.06, 8.8, 43.36], [0.05, 7.72, 42.05], [2.06, 11.11, 39.28], [2.06, 8.84, 38.0], [0.06, 14.35, 60.48], [2.07, 13.28, 59.17], [2.06, 13.28, 56.38], [2.06, 11.01, 55.07], [2.06, 13.25, 51.92], [0.05, 12.17, 50.61], [0.05, 12.16, 47.82], [2.06, 13.24, 46.51], [0.05, 12.14, 43.36], [2.06, 11.07, 42.06], [0.05, 14.37, 39.3], [0.05, 12.14, 37.94], [2.07, 17.69, 60.48], [0.06, 16.62, 59.17], [0.05, 16.62, 56.38], [0.05, 14.35, 55.07], [0.05, 16.59, 51.92], [2.06, 15.51, 50.61], [2.06, 15.5, 47.82], [0.05, 16.58, 46.51], [2.06, 15.48, 43.36], [0.05, 14.4, 42.06], [2.06, 17.74, 39.26], [2.06, 15.45, 37.99], [0.06, 0.99, 60.48], [2.07, 19.96, 59.17], [2.06, 19.96, 56.38], [2.06, 17.69, 55.07], [2.06, 19.93, 51.92], [0.05, 18.85, 50.61], [0.05, 18.84, 47.82], [2.06, 19.92, 46.51], [0.05, 18.82, 43.36], [2.06, 17.74, 42.05], [0.05, 1.06, 39.25], [0.05, 18.82, 37.95]], "largest_force_eV_per_A": 0.021}, "run_times": ["structure search with the learned potential PET-MAD and D3 (152 atoms): 191 s on 16 vCPUs (Intel Xeon).", "r²SCAN+rVV10 potentials and edges of a bulk crystal in our DFT code, 2 runs (4 to 10 atoms): 6 to 8 s each on 16 vCPUs (AMD EPYC, Intel Xeon).", "HSE06 band edges of a bulk crystal in our DFT code, 2 runs (4 to 10 atoms): 13 to 19 s each on 16 vCPUs (AMD EPYC).", "r²SCAN+rVV10 relaxation of a slab in our DFT code, 3 runs (72 to 152 atoms): 89 to 1,040 s each on 16 vCPUs (AMD EPYC, Intel Xeon).", "r²SCAN+rVV10 single point of a slab in our DFT code, 3 runs (72 to 152 atoms): 149 to 867 s each on 16 vCPUs (Intel Xeon)."]}